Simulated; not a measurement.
{"material": "P-3m1 ThCu₂P₂(0001) on R-3m BaSiF₆(11-20)", "family": "junctions of semiconductors and insulators", "design": {"substrate": "BaSiF6", "film": "ThCu2P2", "fit": 1}, "method": "One abrupt interface between two stoichiometric slabs in vacuum, at 0 K, with the film strained to the substrate. Indices are on the axes of each space group's standard setting. Each crystal was relaxed beforehand in r²SCAN+rVV10 in VASP. The learned potential PET-MAD ranked its faces and endings, and with D3 chose the arrangement, and but for magnetic metals and some other magnets set the film's thinning and inner displacements and each slab's far face, which DFT holds as they are. r²SCAN+rVV10 in our DFT code (PAW, 480 eV, dipole correction) relaxed up to 6 Å on each side of the interface, and the same atoms of each slab alone, for up to three pairs of endings. The values are those of the pair with the highest work of separation less the cost of its two cuts, which is the potential's less what the bare slabs gain in DFT. Band edges are those of the unstrained bulk crystals in HSE06, plus any spin–orbit shift from r²SCAN in VASP, lined up by the atoms' potentials in each slab's middle, and followed to the interface along any field there.", "check_against_measurements": {"summary": "The valence offsets were compared with published measurements on 103 pairs, whatever face was measured, and the conduction offsets on 40, many of them derived from measured gaps. They were 0.91 and 0.93 eV off (root mean square). Half of the valence offsets were within 0.38 eV, but 19 missed by over 1 eV, and the worst by 3.9 eV. Sorted afterwards, those with a face that is said to be made neutral by a partly filled plane, or with a warning of a field, did no better than predicting no change, and those with a gap of over 6 eV were about 1.2 eV off. The work and the dipole are unchecked. About a fifth of the library was added after this comparison: most of its magnets, ordered alloys and semimetals, every crystal of over 24 atoms, and those with Pr, Nd or a noble gas.", "properties": {"valence offset": {"bar": "missed, with a mean error in a change of 0.92 eV, against a bar of 0.35 and 1.76 for predicting no change", "least_change_taken_as_resolved": "0.95 eV"}, "conduction offset": {"bar": "missed, with a mean error in a change of 0.70 eV, against a bar of 0.35 and 1.42 for predicting no change", "least_change_taken_as_resolved": "0.95 eV"}}}, "warnings": ["Nothing tests how far the two crystals would react in time, or whether this interface could be grown. Other faces, endings or oxygen contents can give very different values."], "substrate": {"formula": "BaSiF6", "space_group": "R-3m", "lattice_lengths_A": [7.131, 7.131, 6.939], "face": "(11-20)", "cells_in_the_ending": 1, "outer_planes_before_relaxing": "F₂, BaSiF₂ at 1.2 Å, F₂ at 2.4 Å", "on_the_relaxed_bare_face": "each element's outermost atom lies at a depth of 0.0 Å for F, 1.1 Å for Si and 1.3 Å for Ba", "hse06_gap_eV": 10.32, "r2scan_rvv10_gap_without_spin_orbit_coupling_eV": 8.84, "spin_orbit_coupling_included": true, "bare_ionisation_energy_eV": 10.49, "bare_electron_affinity_eV": 0.17}, "film": {"formula": "ThCu2P2", "space_group": "P-3m1", "lattice_lengths_A": [3.998, 3.998, 6.475], "face": "(0001)", "cells_in_the_ending": 1, "outer_planes_before_relaxing": "Cu, P at 0.6 Å, Th at 2.4 Å", "on_the_relaxed_bare_face": "each element's outermost atom lies at a depth of 0.0 Å for Cu, 0.3 Å for P and 2.0 Å for Th", "note": "The lattice lengths are the unstrained crystal's, and the bare levels the strained film's.", "hse06_gap_eV": 0.35, "r2scan_rvv10_gap_without_spin_orbit_coupling_eV": 0.2, "spin_orbit_coupling_included": true, "bare_ionisation_energy_eV": 4.9, "bare_electron_affinity_eV": 4.55}, "fit": "6 cells of ThCu₂P₂(0001) on 3 of BaSiF₆(11-20), with [1-100] along [0001], in 85.7 Å² and 264 atoms; the film is strained by +3.0% and +0.2% in the plane and −0.8% along its normal", "values": {"valence_offset_eV": 5.79, "conduction_offset_eV": -4.17, "work_of_separation_J_per_m2": 0.35, "shortest_distance_across_A": 2.3, "interface_dipole_eV": 0.2, "alignment": "straddling (type I), with the lower conduction edge in ThCu₂P₂ and the higher valence edge in ThCu₂P₂"}, "standard_errors": {}, "definitions": {"valence_offset_eV": "The film's valence edge less the substrate's.", "conduction_offset_eV": "The film's conduction edge less the substrate's.", "work_of_separation_J_per_m2": "The energy to part the interface into two relaxed slabs, with the film still strained.", "shortest_distance_across_A": "The shortest distance between an atom of the substrate and one of the film.", "interface_dipole_eV": "How far joining raises the film's levels against the substrate's, from where a common vacuum level puts them."}, "search": ["the learned potential PET-MAD, with D3's dispersion, relaxed 32 placings, and has a work of separation of 0.49 J/m² for this one", "BaSiF₆ ends, before relaxing and in one cell of its face, in F₂, BaSiF₂ at 1.2 Å, F₂ at 2.4 Å", "ThCu₂P₂ ends, before relaxing and in one cell of its face, in Cu, P at 0.6 Å, Th at 2.4 Å"], "other_endings": [], "bonding": "shortest distance across 2.30 Å (Cu–F, the film's atom first); contacts within 1.17 times their covalent radii and 0.7 Å of both atoms' shortest: none", "structure": {"cell_A": [[3.398, 6.049, 0.0], [-10.769, 6.049, 0.0], [0.0, 0.0, 60.48]], "symbols": "F F Ba Si F F F F F F Ba Si F F F F F F Ba Si F F F F F F Ba Si F F F F F F Ba Si F F F F F F Ba Si F F F F F F Ba Si F F F F F F Ba Si F F F F F F Ba Si F F F F F F Ba Si F F F F F F Ba Si F F F F F F Ba Si F F F F F F Ba Si F F F F F F Ba Si F F F F F F Ba Si F F F F F F Ba Si F F F F F F Ba Si F F F F F F Ba Si F F F F Cu P Th P Cu Cu P Th P Cu Cu P Th P Cu Cu P Th P Cu Cu P Th P Cu Cu P Th P Cu Cu P Th P Cu Cu P Th P Cu Cu P Th P Cu Cu P Th P Cu Cu P Th P Cu Cu P Th P Cu Cu P Th P Cu Cu P Th P Cu Cu P Th P Cu Cu P Th P Cu Cu P Th P Cu Cu P Th P Cu Cu P Th P Cu Cu P Th P Cu Cu P Th P Cu Cu P Th P Cu Cu P Th P Cu Cu P Th P Cu", "substrate_atoms": 144, "positions_from_the_learned_potential_A": [[-2.64, 6.67, 7.29], [-9.46, 5.42, 7.29], [-5.38, 3.02, 8.57], [-8.41, 6.05, 8.42], [-7.62, 4.52, 8.44], [-4.47, 7.57, 8.45], [-9.45, 5.48, 9.66], [-2.63, 6.62, 9.65], [-3.26, 9.61, 10.91], [-5.43, 8.54, 10.91], [-6.05, 6.05, 12.05], [-4.35, 9.07, 12.11], [-3.64, 7.54, 12.1], [-5.05, 10.61, 12.1], [-5.43, 8.54, 13.29], [-3.26, 9.61, 13.29], [-2.6, 6.58, 14.48], [-9.49, 5.51, 14.48], [-1.99, 9.07, 15.67], [-8.41, 6.05, 15.67], [-7.7, 4.51, 15.67], [-4.39, 7.59, 15.67], [-9.49, 5.51, 16.85], [-2.6, 6.58, 16.85], [-3.26, 9.61, 18.04], [-5.43, 8.54, 18.04], [-6.05, 6.05, 19.23], [-4.35, 9.07, 19.23], [-3.64, 7.53, 19.23], [-5.05, 10.62, 19.23], [-5.43, 8.54, 20.42], [-3.26, 9.61, 20.42], [-2.6, 6.58, 21.61], [-9.49, 5.51, 21.61], [-5.38, 3.02, 22.76], [-8.41, 6.05, 22.78], [-7.7, 4.52, 22.83], [-4.39, 7.59, 22.79], [-9.49, 5.51, 24.0], [-2.61, 6.6, 23.99], [-3.28, 9.55, 25.33], [-5.42, 8.49, 25.18], [-6.1, 5.97, 26.27], [-4.41, 8.95, 26.45], [-3.66, 7.42, 26.42], [-5.11, 10.51, 26.53], [-5.52, 8.31, 27.51], [-3.37, 9.43, 27.7], [-7.36, 6.67, 7.29], [-0.02, 5.42, 7.29], [-6.71, 9.07, 8.57], [1.04, 6.05, 8.42], [1.83, 4.52, 8.44], [-9.19, 7.57, 8.45], [-0.01, 5.48, 9.66], [-7.35, 6.62, 9.65], [-7.99, 9.61, 10.91], [0.62, 2.49, 10.91], [-7.37, 12.1, 12.05], [-9.07, 9.07, 12.11], [-8.37, 7.54, 12.1], [1.0, 4.56, 12.1], [0.61, 2.49, 13.29], [-7.98, 9.61, 13.29], [-7.32, 6.58, 14.48], [-0.05, 5.51, 14.48], [-6.71, 9.07, 15.67], [1.04, 6.05, 15.67], [1.74, 4.51, 15.67], [-9.11, 7.59, 15.67], [-0.05, 5.51, 16.85], [-7.32, 6.58, 16.85], [-7.98, 9.61, 18.04], [0.61, 2.49, 18.04], [-7.37, 12.1, 19.23], [-9.07, 9.07, 19.23], [-8.36, 7.53, 19.23], [0.99, 4.57, 19.23], [0.61, 2.49, 20.42], [-7.98, 9.61, 20.42], [-7.32, 6.58, 21.61], [-0.05, 5.51, 21.61], [-6.71, 9.08, 22.75], [1.04, 6.05, 22.78], [1.74, 4.52, 22.81], [-9.13, 7.59, 22.81], [-0.04, 5.52, 23.99], [-7.34, 6.61, 23.99], [-8.01, 9.61, 25.23], [0.61, 2.51, 25.33], [-10.75, 6.07, 26.31], [1.73, 3.08, 26.48], [-8.36, 7.56, 26.53], [1.0, 4.63, 26.46], [0.64, 2.59, 27.7], [-7.93, 9.71, 27.58], [2.08, 6.67, 7.29], [-4.74, 5.42, 7.29], [-0.66, 3.02, 8.57], [-3.68, 6.05, 8.42], [-2.9, 4.52, 8.44], [0.25, 7.57, 8.45], [-4.73, 5.48, 9.66], [2.09, 6.62, 9.65], [-1.94, 3.56, 10.91], [-4.11, 2.49, 10.91], [-1.32, 6.05, 12.05], [-3.02, 3.02, 12.11], [-2.32, 1.49, 12.1], [-3.72, 4.56, 12.1], [-4.11, 2.49, 13.29], [-1.94, 3.56, 13.29], [2.12, 6.58, 14.48], [-4.77, 5.51, 14.48], [-0.66, 3.02, 15.67], [-3.69, 6.05, 15.67], [-2.98, 4.51, 15.67], [0.33, 7.59, 15.67], [-4.77, 5.51, 16.85], [2.12, 6.58, 16.85], [-1.94, 3.56, 18.04], [-4.11, 2.49, 18.04], [-1.32, 6.05, 19.23], [-3.02, 3.02, 19.23], [-2.32, 1.48, 19.23], [-3.73, 4.57, 19.23], [-4.11, 2.49, 20.42], [-1.94, 3.56, 20.42], [2.12, 6.58, 21.61], [-4.77, 5.51, 21.61], [-0.67, 3.03, 22.77], [-3.69, 6.06, 22.78], [-2.99, 4.52, 22.82], [0.33, 7.59, 22.8], [-4.79, 5.52, 23.98], [2.12, 6.6, 24.0], [-1.95, 3.63, 25.22], [-4.02, 2.45, 25.21], [-1.3, 6.1, 26.28], [-3.01, 3.08, 26.43], [-2.18, 1.58, 26.52], [-3.84, 4.57, 26.37], [-4.06, 2.48, 27.58], [-2.0, 3.8, 27.57], [1.59, 5.29, 53.19], [-6.83, 11.33, 52.99], [-7.96, 9.32, 51.24], [1.57, 5.27, 49.54], [-6.84, 11.31, 48.9], [1.58, 5.28, 47.13], [-6.83, 11.32, 46.52], [-7.96, 9.3, 44.8], [1.57, 5.26, 43.09], [-6.84, 11.31, 42.47], [1.58, 5.28, 40.71], [-6.83, 11.32, 40.1], [-7.96, 9.3, 38.38], [1.57, 5.26, 36.66], [-6.84, 11.31, 36.05], [1.77, 4.91, 34.28], [-6.65, 10.96, 33.68], [-7.83, 8.94, 31.99], [1.73, 4.92, 30.25], [-6.69, 10.93, 30.04], [-2.0, 7.31, 53.19], [0.35, 7.3, 52.99], [-0.78, 5.29, 51.24], [-2.02, 7.28, 49.54], [0.34, 7.27, 48.9], [-2.01, 7.29, 47.13], [0.35, 7.29, 46.52], [-0.79, 5.27, 44.8], [-2.02, 7.28, 43.09], [0.34, 7.27, 42.47], [-2.01, 7.29, 40.71], [0.35, 7.29, 40.1], [-0.79, 5.27, 38.38], [-2.02, 7.28, 36.66], [0.34, 7.27, 36.05], [-1.81, 6.91, 34.27], [0.52, 6.94, 33.67], [-0.62, 4.9, 31.96], [-1.86, 6.91, 30.19], [0.49, 6.92, 30.01], [-1.91, 3.27, 53.19], [0.45, 3.27, 52.99], [-0.68, 1.25, 51.24], [-1.92, 3.25, 49.54], [0.43, 3.24, 48.9], [-1.91, 3.26, 47.13], [0.45, 3.26, 46.52], [-0.69, 1.24, 44.8], [-1.92, 3.24, 43.09], [0.43, 3.24, 42.47], [-1.91, 3.26, 40.71], [0.45, 3.26, 40.1], [-0.69, 1.24, 38.38], [-1.92, 3.24, 36.66], [0.43, 3.24, 36.05], [-1.73, 2.89, 34.28], [0.61, 2.9, 33.69], [-0.52, 0.88, 31.97], [-1.75, 2.86, 30.34], [0.61, 2.87, 29.86], [-5.59, 9.32, 53.19], [-3.24, 9.31, 52.99], [-4.37, 7.3, 51.24], [-5.61, 9.3, 49.54], [-3.25, 9.29, 48.9], [-5.6, 9.31, 47.13], [-3.24, 9.31, 46.52], [-4.38, 7.29, 44.8], [-5.61, 9.29, 43.09], [-3.25, 9.29, 42.47], [-5.6, 9.31, 40.71], [-3.24, 9.31, 40.1], [-4.38, 7.29, 38.38], [-5.61, 9.29, 36.66], [-3.25, 9.29, 36.05], [-5.4, 8.93, 34.28], [-3.06, 8.94, 33.69], [-4.19, 6.94, 31.95], [-5.46, 8.95, 30.36], [-3.1, 8.95, 29.85], [-5.5, 5.29, 53.19], [-3.14, 5.28, 52.99], [-4.27, 3.27, 51.24], [-5.51, 5.27, 49.54], [-3.16, 5.26, 48.9], [-5.5, 5.28, 47.13], [-3.14, 5.28, 46.52], [-4.28, 3.25, 44.8], [-5.51, 5.26, 43.09], [-3.16, 5.26, 42.47], [-5.5, 5.28, 40.71], [-3.14, 5.28, 40.1], [-4.28, 3.25, 38.38], [-5.51, 5.26, 36.66], [-3.16, 5.26, 36.05], [-5.3, 4.91, 34.27], [-2.97, 4.91, 33.67], [-4.14, 2.9, 31.96], [-5.34, 4.93, 30.22], [-2.98, 4.86, 29.96], [-9.09, 7.31, 53.19], [-6.73, 7.3, 52.99], [-7.86, 5.29, 51.24], [-9.1, 7.28, 49.54], [-6.75, 7.27, 48.9], [-9.09, 7.29, 47.13], [-6.73, 7.29, 46.52], [-7.87, 5.27, 44.8], [-9.1, 7.28, 43.09], [-6.75, 7.27, 42.47], [-9.09, 7.29, 40.71], [-6.73, 7.29, 40.1], [-7.87, 5.27, 38.38], [-9.1, 7.28, 36.66], [-6.75, 7.27, 36.05], [-8.89, 6.91, 34.28], [-6.54, 6.94, 33.68], [-7.7, 4.9, 31.99], [-8.93, 6.89, 30.23], [-6.59, 6.92, 30.04]], "relaxed_positions_A": [[-2.64, 6.67, 7.29], [-9.46, 5.42, 7.29], [-5.38, 3.02, 8.57], [-8.41, 6.05, 8.42], [-7.62, 4.52, 8.44], [-4.47, 7.57, 8.45], [-9.45, 5.48, 9.66], [-2.63, 6.62, 9.65], [-3.26, 9.61, 10.91], [-5.43, 8.54, 10.91], [-6.05, 6.05, 12.05], [-4.35, 9.07, 12.11], [-3.64, 7.54, 12.1], [-5.05, 10.61, 12.1], [-5.43, 8.54, 13.29], [-3.26, 9.61, 13.29], [-2.6, 6.58, 14.48], [-9.49, 5.51, 14.48], [-1.99, 9.07, 15.67], [-8.41, 6.05, 15.67], [-7.7, 4.51, 15.67], [-4.39, 7.59, 15.67], [-9.49, 5.51, 16.85], [-2.6, 6.58, 16.85], [-3.26, 9.61, 18.04], [-5.43, 8.54, 18.04], [-6.05, 6.05, 19.23], [-4.35, 9.07, 19.23], [-3.64, 7.53, 19.23], [-5.05, 10.62, 19.23], [-5.43, 8.54, 20.42], [-3.26, 9.61, 20.42], [-2.6, 6.58, 21.61], [-9.49, 5.51, 21.61], [-5.38, 3.02, 22.81], [-8.41, 6.05, 22.79], [-7.7, 4.52, 22.81], [-4.38, 7.59, 22.78], [-9.51, 5.53, 23.98], [-2.61, 6.59, 23.98], [-3.29, 9.58, 25.24], [-5.4, 8.48, 25.11], [-6.09, 5.97, 26.34], [-4.4, 8.99, 26.38], [-3.63, 7.46, 26.36], [-5.13, 10.54, 26.41], [-5.52, 8.35, 27.45], [-3.36, 9.49, 27.6], [-7.36, 6.67, 7.29], [-0.02, 5.42, 7.29], [-6.71, 9.07, 8.57], [1.04, 6.05, 8.42], [1.83, 4.52, 8.44], [-9.19, 7.57, 8.45], [-0.01, 5.48, 9.66], [-7.35, 6.62, 9.65], [-7.99, 9.61, 10.91], [0.62, 2.49, 10.91], [-7.37, 12.1, 12.05], [-9.07, 9.07, 12.11], [-8.37, 7.54, 12.1], [1.0, 4.56, 12.1], [0.61, 2.49, 13.29], [-7.98, 9.61, 13.29], [-7.32, 6.58, 14.48], [-0.05, 5.51, 14.48], [-6.71, 9.07, 15.67], [1.04, 6.05, 15.67], [1.74, 4.51, 15.67], [-9.11, 7.59, 15.67], [-0.05, 5.51, 16.85], [-7.32, 6.58, 16.85], [-7.98, 9.61, 18.04], [0.61, 2.49, 18.04], [-7.37, 12.1, 19.23], [-9.07, 9.07, 19.23], [-8.36, 7.53, 19.23], [0.99, 4.57, 19.23], [0.61, 2.49, 20.42], [-7.98, 9.61, 20.42], [-7.32, 6.58, 21.61], [-0.05, 5.51, 21.61], [-6.71, 9.07, 22.8], [1.04, 6.06, 22.79], [1.74, 4.52, 22.8], [-9.12, 7.59, 22.81], [-0.05, 5.53, 23.98], [-7.32, 6.58, 23.98], [-8.0, 9.62, 25.17], [0.62, 2.5, 25.24], [-10.76, 6.08, 26.37], [1.72, 3.06, 26.41], [-8.34, 7.55, 26.42], [0.98, 4.62, 26.4], [0.64, 2.55, 27.6], [-7.94, 9.68, 27.51], [2.08, 6.67, 7.29], [-4.74, 5.42, 7.29], [-0.66, 3.02, 8.57], [-3.68, 6.05, 8.42], [-2.9, 4.52, 8.44], [0.25, 7.57, 8.45], [-4.73, 5.48, 9.66], [2.09, 6.62, 9.65], [-1.94, 3.56, 10.91], [-4.11, 2.49, 10.91], [-1.32, 6.05, 12.05], [-3.02, 3.02, 12.11], [-2.32, 1.49, 12.1], [-3.72, 4.56, 12.1], [-4.11, 2.49, 13.29], [-1.94, 3.56, 13.29], [2.12, 6.58, 14.48], [-4.77, 5.51, 14.48], [-0.66, 3.02, 15.67], [-3.69, 6.05, 15.67], [-2.98, 4.51, 15.67], [0.33, 7.59, 15.67], [-4.77, 5.51, 16.85], [2.12, 6.58, 16.85], [-1.94, 3.56, 18.04], [-4.11, 2.49, 18.04], [-1.32, 6.05, 19.23], [-3.02, 3.02, 19.23], [-2.32, 1.48, 19.23], [-3.73, 4.57, 19.23], [-4.11, 2.49, 20.42], [-1.94, 3.56, 20.42], [2.12, 6.58, 21.61], [-4.77, 5.51, 21.61], [-0.66, 3.04, 22.82], [-3.69, 6.05, 22.79], [-2.99, 4.51, 22.79], [0.34, 7.59, 22.77], [-4.78, 5.53, 23.98], [2.12, 6.59, 23.98], [-1.96, 3.64, 25.15], [-4.04, 2.47, 25.17], [-1.3, 6.12, 26.36], [-3.0, 3.09, 26.38], [-2.2, 1.57, 26.42], [-3.81, 4.59, 26.33], [-4.05, 2.5, 27.52], [-1.96, 3.77, 27.49], [1.62, 5.25, 53.2], [-6.79, 11.29, 52.99], [-7.92, 9.28, 51.24], [1.61, 5.22, 49.54], [-6.81, 11.26, 48.9], [1.61, 5.23, 47.14], [-6.79, 11.28, 46.53], [-7.93, 9.26, 44.81], [1.6, 5.22, 43.09], [-6.81, 11.26, 42.48], [1.61, 5.23, 40.72], [-6.79, 11.28, 40.1], [-7.93, 9.26, 38.39], [1.6, 5.22, 36.67], [-6.81, 11.26, 36.06], [1.75, 4.93, 34.31], [-6.66, 10.98, 33.71], [-7.83, 8.96, 32.0], [1.72, 4.94, 30.22], [-6.69, 10.95, 29.99], [-1.97, 7.26, 53.2], [0.39, 7.25, 52.99], [-0.75, 5.24, 51.24], [-1.98, 7.24, 49.54], [0.37, 7.23, 48.9], [-1.98, 7.25, 47.14], [0.38, 7.25, 46.53], [-0.75, 5.23, 44.81], [-1.99, 7.23, 43.09], [0.37, 7.23, 42.48], [-1.98, 7.25, 40.72], [0.38, 7.25, 40.1], [-0.75, 5.23, 38.39], [-1.99, 7.23, 36.67], [0.37, 7.23, 36.06], [-1.83, 6.94, 34.3], [0.51, 6.95, 33.7], [-0.63, 4.92, 31.98], [-1.87, 6.93, 30.17], [0.49, 6.94, 29.96], [-1.88, 3.23, 53.2], [0.48, 3.22, 52.99], [-0.65, 1.21, 51.24], [-1.89, 3.21, 49.54], [0.47, 3.2, 48.9], [-1.88, 3.22, 47.14], [0.48, 3.21, 46.53], [-0.66, 1.19, 44.81], [-1.89, 3.2, 43.09], [0.47, 3.2, 42.48], [-1.88, 3.22, 40.72], [0.48, 3.21, 40.1], [-0.66, 1.19, 38.39], [-1.89, 3.2, 36.67], [0.47, 3.2, 36.06], [-1.74, 2.91, 34.31], [0.6, 2.92, 33.72], [-0.53, 0.9, 32.0], [-1.77, 2.89, 30.31], [0.59, 2.9, 29.87], [-5.56, 9.28, 53.2], [-3.2, 9.27, 52.99], [-4.34, 7.26, 51.24], [-5.57, 9.26, 49.54], [-3.22, 9.25, 48.9], [-5.57, 9.26, 47.14], [-3.2, 9.26, 46.53], [-4.34, 7.24, 44.81], [-5.58, 9.25, 43.09], [-3.22, 9.25, 42.48], [-5.57, 9.26, 40.72], [-3.2, 9.26, 40.1], [-4.34, 7.24, 38.39], [-5.58, 9.25, 36.67], [-3.22, 9.25, 36.06], [-5.42, 8.96, 34.32], [-3.07, 8.96, 33.72], [-4.21, 6.96, 31.98], [-5.46, 8.97, 30.33], [-3.11, 8.96, 29.87], [-5.47, 5.25, 53.2], [-3.11, 5.24, 52.99], [-4.24, 3.23, 51.24], [-5.48, 5.22, 49.54], [-3.12, 5.21, 48.9], [-5.47, 5.23, 47.14], [-3.11, 5.23, 46.53], [-4.25, 3.21, 44.81], [-5.48, 5.22, 43.09], [-3.12, 5.21, 42.48], [-5.47, 5.23, 40.72], [-3.11, 5.23, 40.1], [-4.25, 3.21, 38.39], [-5.48, 5.22, 36.67], [-3.12, 5.21, 36.06], [-5.32, 4.93, 34.3], [-2.98, 4.93, 33.7], [-4.14, 2.92, 31.98], [-5.35, 4.95, 30.2], [-3.0, 4.89, 29.94], [-9.06, 7.26, 53.2], [-6.7, 7.25, 52.99], [-7.83, 5.24, 51.24], [-9.07, 7.24, 49.54], [-6.71, 7.23, 48.9], [-9.06, 7.25, 47.14], [-6.7, 7.25, 46.53], [-7.84, 5.23, 44.81], [-9.07, 7.23, 43.09], [-6.71, 7.23, 42.48], [-9.06, 7.25, 40.72], [-6.7, 7.25, 40.1], [-7.84, 5.23, 38.39], [-9.07, 7.23, 36.67], [-6.71, 7.23, 36.06], [-8.91, 6.94, 34.31], [-6.56, 6.95, 33.71], [-7.7, 4.92, 32.01], [-8.94, 6.92, 30.21], [-6.59, 6.95, 30.0]], "largest_force_eV_per_A": 0.13}, "run_times": ["structure search with the learned potential PET-MAD and D3 (264 atoms): 1,076 s on 16 vCPUs (AMD EPYC).", "r²SCAN+rVV10 potentials and edges of a bulk crystal in our DFT code, 2 runs (5 to 8 atoms): 7 to 8 s each on 16 vCPUs (AMD EPYC, Intel Xeon).", "HSE06 band edges of a bulk crystal in our DFT code, 2 runs (5 to 8 atoms): 8 to 13 s each on 16 vCPUs (AMD EPYC, Intel Xeon).", "r²SCAN+rVV10 relaxation of a slab in our DFT code, 3 runs (120 to 264 atoms): 87 to 1,919 s each on 16 vCPUs (AMD EPYC, Intel Xeon).", "r²SCAN+rVV10 single point of a slab in our DFT code, 3 runs (120 to 264 atoms): 76 to 700 s each on 16 vCPUs (AMD EPYC, Intel Xeon)."]}